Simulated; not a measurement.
{"material": "Fd-3m YPt₂(100) on I4/mcm AgAuF₄(100)", "family": "metals on semiconductors and insulators", "design": {"substrate": "AgAuF4", "film": "YPt2", "fit": 1}, "method": "One abrupt interface between two stoichiometric slabs in vacuum, at 0 K, with the film strained to the substrate. Indices are on the axes of each space group's standard setting. Each crystal was relaxed beforehand in r²SCAN+rVV10 in VASP. The learned potential PET-MAD ranked its faces and endings, and with D3 chose the arrangement, and but for magnetic metals and some other magnets set the film's thinning and inner displacements and each slab's far face, which DFT holds as they are. r²SCAN+rVV10 in our DFT code (PAW, 480 eV, dipole correction) relaxed up to 6 Å on each side of the interface, and the same atoms of each slab alone, for up to three pairs of endings. The values are those of the pair with the highest work of separation less the cost of its two cuts, which is the potential's less what the bare slabs gain in DFT. Band edges are those of the unstrained bulk crystals in HSE06, plus any spin–orbit shift from r²SCAN in VASP, lined up by the atoms' potentials in each slab's middle, and followed to the interface along any field there.", "check_against_measurements": {"summary": "The barriers were compared with published measurements on 249 pairs, whatever face was measured and with a pair's two barriers related by its measured gap, and were 0.45 eV off for electrons and 0.53 for holes (root mean square), with the largest misses on wide gaps. Their differences between two substrates under one metal beat predicting none, though for electrons only narrowly without the gaps of over 5 eV, but those between two metals on one substrate didn't: they were 0.44 eV off against 0.38, though 70% of those measured at 0.2 eV or more had the right sign. The works were compared with those of 62 pairs, mostly from liquid drops on ceramics or glass and then raised by 28% (the median by which the solid metals' calculated surface energies exceed their liquids' measured surface tensions), and were 0.76 J/m² too high on average, most of all on nitrides, SiC and diamond, and their differences were worse than predicting none (1.04 against 0.54 J/m²). The dipole is unchecked. Where two metals' barriers were calculated to differ by 0.65 eV or more, the measured difference was typically a third of that, so a ranking of metals is the calculation's, and may not hold in real contacts. The 25 electron barriers that were calculated at 0.6 eV or less, with 1.5 eV or more for holes, were 0.5 eV too low on average. About a fifth of the library was added after this comparison: most of its magnets, ordered alloys and semimetals, every crystal of over 24 atoms, and those with Pr, Nd or a noble gas. Eleven electron barriers with those metals, seven of them Cr's, were then 0.77 eV off, or 0.43 without Cr on BN, which was 2.2 eV too low. Three more were stopped unfinished.", "properties": {"electron barrier": {"bar": "missed, with an error in a change of substrate of 0.63 eV, against a bar of 0.40 and 1.31 for predicting no change", "least_change_taken_as_resolved": "0.65 eV"}, "hole barrier": {"bar": "missed, with an error in a change of substrate of 0.80 eV, against a bar of 0.40 and 1.71 for predicting no change", "least_change_taken_as_resolved": "0.8 eV"}}, "failed": {"a barrier's change between two metals on one substrate": "an error of 0.44 eV, against a bar of 0.40 and 0.38 for predicting no change", "work of separation": "an error in a change of 1.04 J/m², against a bar of 0.45 and 0.54 for predicting no change"}}, "known_limit": "Against measurements of liquid metals on crystals with a gap, this method's works of separation did worse than predicting no change. They are those of ideal, clean faces, and can be many times the measured ones, above all on diamond, SiC and nitrides. Our DFT code often warns that a k-mesh, which is shifted off Γ, lacks the crystal's symmetry. For 107 bulk crystals with that warning, the HSE06 gaps were within 0.1 eV of VASP's. Its effect on the slabs is untested.", "warnings": ["Nothing tests how far the two crystals would react in time, or whether this interface could be grown. Other faces, endings or oxygen contents can give very different values."], "caution": "Some of these results are doubtful; see the notes after them.", "substrate": {"formula": "AgAuF4", "space_group": "I4/mcm", "lattice_lengths_A": [5.623, 5.623, 10.803], "face": "(100)", "cells_in_the_ending": 1, "outer_planes_before_relaxing": "F₄, Ag₂Au₂ at 1.0 Å, F₄ at 2.0 Å, F₄ at 2.8 Å", "on_the_relaxed_bare_face": "each element's outermost atom lies at a depth of 0.0 Å for F, 0.9 Å for Au and 1.0 Å for Ag", "hse06_gap_eV": 2.3, "r2scan_rvv10_gap_without_spin_orbit_coupling_eV": 1.03, "spin_orbit_coupling_included": true, "bare_ionisation_energy_eV": 7.97, "bare_electron_affinity_eV": 5.67}, "film": {"formula": "YPt2", "space_group": "Fd-3m", "lattice_lengths_A": [7.633, 7.633, 7.633], "face": "(100)", "cells_in_the_ending": 1, "outer_planes_before_relaxing": "Pt₂, Y at 1.0 Å, Pt₂ at 1.9 Å, Y at 2.9 Å", "on_the_relaxed_bare_face": "each element's outermost atom lies at a depth of 0.0 Å for Pt and 0.7 Å for Y", "note": "The lattice lengths are the unstrained crystal's, and the bare levels the strained film's.", "bare_work_function_eV": 4.43}, "fit": "2 cells of YPt₂(100) on 1 of AgAuF₄(100), with [011] along [010], in 60.7 Å² and 138 atoms; the film is strained by +4.2% and +0.1% in the plane and −2.0% along its normal", "values": {"electron_barrier_eV": 1.44, "hole_barrier_eV": 0.86, "work_of_separation_J_per_m2": 2.98, "shortest_distance_across_A": 2.03, "interface_dipole_eV": -2.68}, "standard_errors": {}, "definitions": {"electron_barrier_eV": "The substrate's conduction edge less the Fermi level.", "hole_barrier_eV": "The Fermi level less the substrate's valence edge.", "work_of_separation_J_per_m2": "The energy to part the interface into two relaxed slabs, with the film still strained.", "shortest_distance_across_A": "The shortest distance between an atom of the substrate and one of the film.", "interface_dipole_eV": "How far joining raises the film's levels against the substrate's, from where a common vacuum level puts them."}, "search": ["the learned potential PET-MAD, with D3's dispersion, relaxed 30 placings of 3 pairs of endings, and has a work of separation of 2.83 J/m² for this one", "AgAuF₄ ends, before relaxing and in one cell of its face, in F₄, Ag₂Au₂ at 1.0 Å, F₄ at 2.0 Å, F₄ at 2.8 Å", "YPt₂ ends, before relaxing and in one cell of its face, in Pt₂, Y at 1.0 Å, Pt₂ at 1.9 Å, Y at 2.9 Å"], "other_endings": [], "bonding": "shortest distance across 2.03 Å (Y–F, the film's atom first); contacts within 1.17 times their covalent radii and 0.7 Å of both atoms' shortest: Y–F 6.6 per nm² at 2.03 Å, Pt–Au 6.6 per nm² at 2.63 Å, Pt–Ag 6.6 per nm² at 2.80–2.81 Å", "structure": {"cell_A": [[5.623, 0.0, 0.0], [0.0, 10.803, 0.0], [0.0, 0.0, 50.4]], "symbols": "F F F F Ag Ag Au Au F F F F F F F F Ag Ag Au Au F F F F F F F F Ag Ag Au Au F F F F F F F F Ag Ag Au Au F F F F F F F F Ag Ag Au Au F F F F F F F F Ag Ag Au Au F F F F F F F F Ag Ag Au Au F F F F F F F F Ag Ag Au Au F F F F Y Pt Pt Y Pt Pt Y Pt Pt Y Pt Pt Y Pt Pt Y Pt Pt Y Pt Pt Y Pt Pt Y Pt Pt Y Pt Pt Y Pt Pt Y Pt Pt Y Pt Pt Y Pt Pt", "substrate_atoms": 96, "positions_from_the_learned_potential_A": [[1.2, 6.76, 7.69], [4.45, 9.42, 7.69], [1.19, 4.03, 7.69], [4.43, 1.35, 7.69], [2.81, 2.69, 8.66], [2.81, 8.1, 8.67], [0.16, 5.4, 8.58], [5.47, 10.8, 8.58], [4.7, 4.04, 9.49], [0.91, 1.36, 9.49], [4.72, 6.76, 9.49], [0.93, 9.44, 9.5], [3.75, 1.38, 10.54], [1.87, 4.01, 10.54], [3.76, 9.42, 10.55], [1.87, 6.78, 10.55], [0.0, 8.1, 11.45], [5.62, 2.7, 11.46], [2.78, 10.8, 11.51], [2.85, 5.4, 11.51], [1.8, 9.42, 12.48], [3.82, 6.78, 12.48], [1.8, 1.38, 12.48], [3.82, 4.02, 12.48], [0.98, 6.78, 13.38], [4.64, 9.42, 13.38], [0.98, 4.02, 13.38], [4.64, 1.38, 13.38], [2.81, 2.7, 14.36], [2.81, 8.1, 14.36], [5.62, 5.4, 14.36], [5.62, 0.0, 14.36], [4.64, 4.02, 15.35], [0.98, 1.38, 15.35], [4.64, 6.78, 15.35], [0.98, 9.42, 15.35], [3.79, 1.38, 16.19], [1.83, 4.02, 16.19], [3.79, 9.42, 16.19], [1.83, 6.78, 16.19], [5.62, 8.1, 17.18], [5.62, 2.7, 17.18], [2.81, 0.0, 17.18], [2.81, 5.4, 17.18], [1.83, 9.42, 18.16], [3.79, 6.78, 18.16], [1.83, 1.38, 18.16], [3.79, 4.02, 18.16], [0.98, 6.78, 19.0], [4.64, 9.42, 19.0], [0.98, 4.02, 19.0], [4.64, 1.38, 19.0], [2.81, 2.7, 19.99], [2.81, 8.1, 19.99], [5.62, 5.4, 19.99], [5.62, 0.0, 19.99], [4.64, 4.02, 20.97], [0.98, 1.38, 20.97], [4.64, 6.78, 20.97], [0.98, 9.42, 20.97], [3.79, 1.38, 21.82], [1.83, 4.02, 21.82], [3.79, 9.42, 21.82], [1.83, 6.78, 21.82], [5.62, 8.1, 22.8], [5.62, 2.7, 22.8], [2.81, 0.0, 22.8], [2.81, 5.4, 22.8], [1.83, 9.42, 23.78], [3.79, 6.78, 23.78], [1.83, 1.38, 23.78], [3.79, 4.02, 23.78], [1.04, 6.78, 24.65], [4.58, 9.42, 24.65], [1.04, 4.01, 24.66], [4.58, 1.39, 24.65], [2.81, 2.7, 25.78], [2.81, 8.1, 25.78], [0.06, 5.4, 25.62], [5.56, 0.0, 25.62], [4.68, 4.04, 26.59], [0.94, 1.37, 26.58], [4.68, 6.77, 26.58], [0.94, 9.45, 26.58], [3.8, 1.49, 27.46], [1.82, 3.91, 27.46], [3.8, 9.31, 27.47], [1.82, 6.89, 27.46], [5.62, 8.1, 28.33], [0.0, 2.69, 28.34], [4.33, 0.0, 28.89], [1.29, 5.4, 28.9], [1.96, 9.46, 29.52], [3.67, 6.74, 29.5], [1.96, 1.34, 29.52], [3.67, 4.05, 29.51], [5.07, 5.39, 42.71], [2.88, 1.43, 41.85], [2.89, 3.96, 41.85], [5.51, 2.69, 40.8], [1.13, 5.38, 40.33], [3.96, 5.4, 39.83], [2.71, 2.7, 39.06], [0.02, 4.06, 38.18], [0.03, 1.34, 38.19], [2.8, 5.4, 37.21], [4.21, 2.69, 36.31], [1.4, 2.7, 36.3], [0.03, 5.39, 35.37], [2.8, 1.34, 34.48], [2.82, 4.04, 34.47], [0.01, 2.69, 33.37], [1.49, 5.39, 32.65], [4.35, 5.39, 32.76], [2.81, 2.7, 30.78], [0.1, 4.04, 30.84], [5.53, 1.36, 30.85], [5.07, 10.79, 42.71], [2.88, 6.83, 41.85], [2.89, 9.36, 41.85], [5.51, 8.09, 40.8], [1.13, 10.79, 40.33], [3.96, 10.8, 39.83], [2.71, 8.1, 39.06], [0.02, 9.46, 38.18], [0.03, 6.74, 38.19], [2.8, 10.8, 37.21], [4.21, 8.09, 36.31], [1.4, 8.1, 36.3], [5.6, 10.8, 35.37], [2.82, 6.74, 34.48], [2.8, 9.44, 34.47], [0.0, 8.1, 33.37], [1.28, 10.8, 32.76], [4.14, 10.79, 32.65], [2.81, 8.09, 30.77], [5.53, 9.44, 30.84], [0.1, 6.76, 30.84]], "relaxed_positions_A": [[1.2, 6.76, 7.69], [4.45, 9.42, 7.69], [1.19, 4.03, 7.69], [4.43, 1.35, 7.69], [2.81, 2.69, 8.66], [2.81, 8.1, 8.67], [0.16, 5.4, 8.58], [5.47, 10.8, 8.58], [4.7, 4.04, 9.49], [0.91, 1.36, 9.49], [4.72, 6.76, 9.49], [0.93, 9.44, 9.5], [3.75, 1.38, 10.54], [1.87, 4.01, 10.54], [3.76, 9.42, 10.55], [1.87, 6.78, 10.55], [0.0, 8.1, 11.45], [5.62, 2.7, 11.46], [2.78, 10.8, 11.51], [2.85, 5.4, 11.51], [1.8, 9.42, 12.48], [3.82, 6.78, 12.48], [1.8, 1.38, 12.48], [3.82, 4.02, 12.48], [0.98, 6.78, 13.38], [4.64, 9.42, 13.38], [0.98, 4.02, 13.38], [4.64, 1.38, 13.38], [2.81, 2.7, 14.36], [2.81, 8.1, 14.36], [5.62, 5.4, 14.36], [5.62, 0.0, 14.36], [4.64, 4.02, 15.35], [0.98, 1.38, 15.35], [4.64, 6.78, 15.35], [0.98, 9.42, 15.35], [3.79, 1.38, 16.19], [1.83, 4.02, 16.19], [3.79, 9.42, 16.19], [1.83, 6.78, 16.19], [5.62, 8.1, 17.18], [5.62, 2.7, 17.18], [2.81, 0.0, 17.18], [2.81, 5.4, 17.18], [1.83, 9.42, 18.16], [3.79, 6.78, 18.16], [1.83, 1.38, 18.16], [3.79, 4.02, 18.16], [0.98, 6.78, 19.0], [4.64, 9.42, 19.0], [0.98, 4.02, 19.0], [4.64, 1.38, 19.0], [2.81, 2.7, 19.99], [2.81, 8.1, 19.99], [5.62, 5.4, 19.99], [5.62, 0.0, 19.99], [4.64, 4.02, 20.97], [0.98, 1.38, 20.97], [4.64, 6.78, 20.97], [0.98, 9.42, 20.97], [3.79, 1.38, 21.82], [1.83, 4.02, 21.82], [3.79, 9.42, 21.82], [1.83, 6.78, 21.82], [5.62, 8.1, 22.8], [5.62, 2.7, 22.8], [2.81, 0.0, 22.8], [2.81, 5.4, 22.8], [1.83, 9.42, 23.78], [3.79, 6.78, 23.78], [1.83, 1.38, 23.78], [3.79, 4.02, 23.78], [1.02, 6.78, 24.63], [4.6, 9.42, 24.63], [1.02, 4.02, 24.63], [4.6, 1.38, 24.63], [2.81, 2.7, 25.73], [2.81, 8.1, 25.73], [0.05, 5.4, 25.6], [5.58, -0.0, 25.6], [4.68, 4.03, 26.57], [0.94, 1.36, 26.57], [4.68, 6.77, 26.57], [0.94, 9.44, 26.57], [3.81, 1.49, 27.42], [1.81, 3.91, 27.42], [3.81, 9.31, 27.42], [1.81, 6.89, 27.42], [5.62, 8.1, 28.32], [-0.0, 2.7, 28.32], [4.37, 0.0, 28.86], [1.25, 5.4, 28.86], [1.99, 9.44, 29.5], [3.64, 6.76, 29.5], [1.99, 1.36, 29.5], [3.64, 4.04, 29.5], [5.08, 5.39, 42.64], [2.88, 1.43, 41.79], [2.9, 3.96, 41.79], [5.52, 2.69, 40.74], [1.13, 5.39, 40.27], [3.96, 5.4, 39.76], [2.71, 2.7, 39.0], [0.03, 4.06, 38.11], [0.03, 1.34, 38.12], [2.81, 5.4, 37.15], [4.22, 2.69, 36.24], [1.4, 2.7, 36.24], [0.03, 5.4, 35.3], [2.8, 1.34, 34.4], [2.82, 4.04, 34.39], [-0.0, 2.7, 33.35], [1.49, 5.39, 32.59], [4.37, 5.4, 32.69], [2.81, 2.7, 30.79], [0.09, 4.03, 30.79], [5.53, 1.36, 30.79], [5.08, 10.79, 42.64], [2.88, 6.83, 41.79], [2.9, 9.36, 41.79], [5.52, 8.09, 40.74], [1.13, 10.79, 40.27], [3.96, 10.8, 39.76], [2.71, 8.1, 39.0], [0.03, 9.46, 38.11], [0.03, 6.74, 38.12], [2.81, 10.8, 37.15], [4.22, 8.1, 36.24], [1.4, 8.1, 36.24], [5.61, 10.8, 35.3], [2.82, 6.74, 34.4], [2.8, 9.45, 34.39], [-0.0, 8.1, 33.35], [1.27, 10.8, 32.68], [4.14, 10.8, 32.6], [2.81, 8.1, 30.78], [5.53, 9.43, 30.79], [0.1, 6.77, 30.79]], "largest_force_eV_per_A": 0.021}, "notes_on_the_results": {"warnings": ["The joined cell has rearranged, moving an atom of Au in AgAuF₄ by 1.6 Å, and another search could end elsewhere.", "The crystals have begun to react or mix, and the values include that. These atoms have lost at least half of their shortest bonds to their own crystal, and are bonded to the other: 2 Au of AgAuF₄ (from F to Pt) and 4 F of AgAuF₄ (from Au to Y)."]}, "run_times": ["structure search with the learned potential PET-MAD and D3 (138 atoms): 637 s on 16 vCPUs (AMD EPYC).", "r²SCAN+rVV10 potentials and edges of a bulk crystal in our DFT code (12 atoms): 5 s on 16 vCPUs (AMD EPYC).", "HSE06 band edges of a bulk crystal in our DFT code (12 atoms): 8 s on 16 vCPUs (AMD EPYC).", "r²SCAN+rVV10 relaxation of a slab in our DFT code, 3 runs (42 to 138 atoms): 74 to 822 s each on 16 vCPUs (AMD EPYC, Intel Xeon).", "r²SCAN+rVV10 single point of a slab in our DFT code (138 atoms): 320 s on 60 vCPUs (Intel Xeon).", "r²SCAN+rVV10 single point of a slab in our DFT code, 2 runs (42 to 96 atoms): 69 to 196 s each on 16 vCPUs (AMD EPYC, Intel Xeon)."]}